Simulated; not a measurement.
{"material": "Fm-3m Ni(110) on P2₁/c La₂SiO₅(100)", "family": "metals on semiconductors and insulators", "design": {"substrate": "La2SiO5", "film": "Ni", "fit": 1}, "method": "One abrupt interface between two stoichiometric slabs in vacuum, at 0 K, with the film strained to the substrate. Indices are on the axes of each space group's standard setting. Each crystal was relaxed beforehand in r²SCAN+rVV10 in VASP. The learned potential PET-MAD ranked its faces and endings, and with D3 chose the arrangement, and but for magnetic metals and some other magnets set the film's thinning and inner displacements and each slab's far face, which DFT holds as they are. r²SCAN+rVV10 in our DFT code (PAW, 480 eV, dipole correction) relaxed up to 6 Å on each side of the interface, and the same atoms of each slab alone, for up to three pairs of endings. The values are those of the pair with the highest work of separation less the cost of its two cuts, which is the potential's less what the bare slabs gain in DFT. Band edges are those of the unstrained bulk crystals in HSE06, plus any spin–orbit shift from r²SCAN in VASP, lined up by the atoms' potentials in each slab's middle, and followed to the interface along any field there.", "check_against_measurements": {"summary": "The barriers were compared with published measurements on 249 pairs, whatever face was measured and with a pair's two barriers related by its measured gap, and were 0.45 eV off for electrons and 0.53 for holes (root mean square), with the largest misses on wide gaps. Their differences between two substrates under one metal beat predicting none, though for electrons only narrowly without the gaps of over 5 eV, but those between two metals on one substrate didn't: they were 0.44 eV off against 0.38, though 70% of those measured at 0.2 eV or more had the right sign. The works were compared with those of 62 pairs, mostly from liquid drops on ceramics or glass and then raised by 28% (the median by which the solid metals' calculated surface energies exceed their liquids' measured surface tensions), and were 0.76 J/m² too high on average, most of all on nitrides, SiC and diamond, and their differences were worse than predicting none (1.04 against 0.54 J/m²). The dipole is unchecked. Where two metals' barriers were calculated to differ by 0.65 eV or more, the measured difference was typically a third of that, so a ranking of metals is the calculation's, and may not hold in real contacts. The 25 electron barriers that were calculated at 0.6 eV or less, with 1.5 eV or more for holes, were 0.5 eV too low on average. About a fifth of the library was added after this comparison: most of its magnets, ordered alloys and semimetals, every crystal of over 24 atoms, and those with Pr, Nd or a noble gas. Eleven electron barriers with those metals, seven of them Cr's, were then 0.77 eV off, or 0.43 without Cr on BN, which was 2.2 eV too low. Three more were stopped unfinished.", "properties": {"electron barrier": {"bar": "missed, with an error in a change of substrate of 0.63 eV, against a bar of 0.40 and 1.31 for predicting no change", "least_change_taken_as_resolved": "0.65 eV"}, "hole barrier": {"bar": "missed, with an error in a change of substrate of 0.80 eV, against a bar of 0.40 and 1.71 for predicting no change", "least_change_taken_as_resolved": "0.8 eV"}}, "failed": {"a barrier's change between two metals on one substrate": "an error of 0.44 eV, against a bar of 0.40 and 0.38 for predicting no change", "work of separation": "an error in a change of 1.04 J/m², against a bar of 0.45 and 0.54 for predicting no change"}}, "known_limit": "Against measurements of liquid metals on crystals with a gap, this method's works of separation did worse than predicting no change. They are those of ideal, clean faces, and can be many times the measured ones, above all on diamond, SiC and nitrides.", "warnings": ["Only those faces of La₂SiO₅ that have small cells were tried, so it may have one of lower energy.", "Nothing tests how far the two crystals would react in time, or whether this interface could be grown. Other faces, endings or oxygen contents can give very different values."], "substrate": {"formula": "La2SiO5", "space_group": "P2_1/c", "lattice_lengths_A": [9.279, 7.502, 7.012], "face": "(100)", "cells_in_the_ending": 1, "outer_planes_before_relaxing": "La₂O₂, O₂ at 0.4 Å, Si₂O₂ at 1.0 Å, O₄ at 2.6 Å", "on_the_relaxed_bare_face": "each element's outermost atom lies at a depth of 0.0 Å for O, 0.1 Å for La and 0.6 Å for Si", "hse06_gap_eV": 6.24, "r2scan_rvv10_gap_without_spin_orbit_coupling_eV": 5.07, "spin_orbit_coupling_included": true, "bare_ionisation_energy_eV": 6.05, "bare_electron_affinity_eV": -0.2}, "film": {"formula": "Ni", "space_group": "Fm-3m", "lattice_lengths_A": [3.469, 3.469, 3.469], "face": "(110)", "cells_in_the_ending": 1, "outer_planes_before_relaxing": "Ni, Ni at 1.2 Å, Ni at 2.5 Å", "note": "The lattice lengths are the unstrained crystal's, and the bare levels the strained film's.", "bare_work_function_eV": 4.32}, "fit": "6 cells of Ni(110) on 1 of La₂SiO₅(100), with [001] along [001], in 52.6 Å² and 156 atoms; the film is strained by +1.9% and +1.1% in the plane and −1.7% along its normal", "values": {"electron_barrier_eV": 2.61, "hole_barrier_eV": 3.63, "work_of_separation_J_per_m2": 1.56, "shortest_distance_across_A": 2.0, "interface_dipole_eV": 1.91}, "standard_errors": {}, "definitions": {"electron_barrier_eV": "The substrate's conduction edge less the Fermi level.", "hole_barrier_eV": "The Fermi level less the substrate's valence edge.", "work_of_separation_J_per_m2": "The energy to part the interface into two relaxed slabs, with the film still strained.", "shortest_distance_across_A": "The shortest distance between an atom of the substrate and one of the film.", "interface_dipole_eV": "How far joining raises the film's levels against the substrate's, from where a common vacuum level puts them."}, "search": ["the learned potential PET-MAD, with D3's dispersion, relaxed 32 placings, and has a work of separation of 1.64 J/m² for this one", "La₂SiO₅ ends, before relaxing and in one cell of its face, in La₂O₂, O₂ at 0.4 Å, Si₂O₂ at 1.0 Å, O₄ at 2.6 Å", "in the search, ferromagnetic Ni kept its bulk's structure throughout"], "other_endings": [], "bonding": "shortest distance across 2.00 Å (Ni–O, the film's atom first); contacts within 1.17 times their covalent radii and 0.7 Å of both atoms' shortest: Ni–O 7.6 per nm² at 2.00–2.03 Å, Ni–La 3.8 per nm² at 2.53 Å", "structure": {"cell_A": [[7.012, 0.0, 0.0], [0.0, 7.502, 0.0], [0.0, 0.0, 50.4]], "symbols": "O O La La O O Si Si O O O O O O La La La La O O O O O O Si Si O O La La O O O O La La O O Si Si O O O O O O La La La La O O O O O O Si Si O O La La O O O O La La O O Si Si O O O O O O La La La La O O O O O O Si Si O O La La O O Ni Ni Ni Ni Ni Ni Ni Ni Ni Ni Ni Ni Ni Ni Ni Ni Ni Ni Ni Ni Ni Ni Ni Ni Ni Ni Ni Ni Ni Ni Ni Ni Ni Ni Ni Ni Ni Ni Ni Ni Ni Ni Ni Ni Ni Ni Ni Ni Ni Ni Ni Ni Ni Ni Ni Ni Ni Ni Ni Ni", "substrate_atoms": 96, "positions_from_the_learned_potential_A": [[3.19, 2.06, 6.68], [6.69, 1.68, 6.69], [3.08, 4.42, 6.66], [6.58, 6.83, 6.65], [5.38, 4.18, 6.64], [1.88, 7.06, 6.64], [3.0, 0.57, 7.27], [6.5, 3.17, 7.27], [0.81, 4.18, 7.3], [4.32, 7.07, 7.3], [2.75, 0.82, 8.91], [6.26, 2.93, 8.92], [3.13, 4.63, 8.91], [6.64, 6.61, 8.91], [0.79, 4.69, 9.79], [4.3, 6.56, 9.79], [4.02, 2.74, 10.04], [0.52, 1.01, 10.03], [1.76, 2.82, 10.92], [5.26, 0.93, 10.92], [2.02, 6.49, 10.99], [5.53, 4.76, 10.99], [4.12, 3.22, 12.5], [0.61, 0.53, 12.5], [1.83, 6.92, 12.55], [5.33, 4.34, 12.55], [6.6, 3.47, 13.13], [3.09, 0.28, 13.13], [1.92, 2.6, 13.35], [5.43, 1.15, 13.35], [1.59, 5.65, 13.51], [5.09, 5.61, 13.51], [0.29, 1.86, 15.14], [3.79, 1.89, 15.14], [6.96, 4.91, 15.3], [3.46, 6.35, 15.3], [2.29, 4.03, 15.51], [5.79, 7.22, 15.51], [0.05, 0.58, 16.09], [3.55, 3.17, 16.09], [4.77, 4.28, 16.14], [1.26, 6.97, 16.14], [6.86, 0.99, 17.67], [3.36, 2.76, 17.67], [0.12, 4.7, 17.72], [3.62, 6.55, 17.72], [4.86, 4.69, 18.62], [1.36, 6.57, 18.62], [1.06, 2.82, 18.82], [4.57, 0.94, 18.82], [5.81, 2.8, 19.71], [2.3, 0.95, 19.71], [6.07, 6.51, 19.77], [2.57, 4.74, 19.77], [1.16, 3.22, 21.29], [4.66, 0.53, 21.29], [5.88, 6.92, 21.35], [2.37, 4.34, 21.35], [3.64, 3.47, 21.92], [0.13, 0.28, 21.92], [5.97, 2.6, 22.14], [2.47, 1.15, 22.14], [5.64, 5.65, 22.3], [2.13, 5.61, 22.3], [4.34, 1.86, 23.93], [0.83, 1.89, 23.93], [4.0, 4.91, 24.09], [0.5, 6.35, 24.09], [6.34, 4.03, 24.31], [2.83, 7.22, 24.31], [4.1, 0.58, 24.89], [0.59, 3.17, 24.89], [1.8, 4.28, 24.94], [5.31, 6.97, 24.94], [3.9, 0.98, 26.46], [0.39, 2.77, 26.46], [4.16, 4.7, 26.51], [0.66, 6.54, 26.51], [1.91, 4.74, 27.4], [5.41, 6.51, 27.4], [5.12, 2.83, 27.64], [1.62, 0.92, 27.64], [2.77, 2.82, 28.44], [6.28, 0.93, 28.44], [3.25, 6.56, 28.69], [6.75, 4.69, 28.69], [5.07, 3.37, 30.04], [1.57, 0.38, 30.04], [2.89, 6.94, 30.27], [6.39, 4.31, 30.27], [0.43, 3.22, 30.94], [3.94, 0.53, 30.94], [2.81, 2.96, 30.8], [6.32, 0.79, 30.8], [2.89, 5.56, 31.12], [6.4, 5.69, 31.12], [5.51, 6.87, 43.76], [3.76, 5.62, 42.56], [5.51, 6.87, 41.35], [0.25, 5.62, 40.15], [5.51, 6.87, 38.94], [3.76, 5.62, 37.73], [5.51, 6.87, 36.53], [3.76, 5.62, 35.32], [5.51, 6.87, 34.11], [3.76, 5.62, 32.91], [2.0, 6.87, 43.76], [0.25, 5.62, 42.56], [2.0, 6.87, 41.35], [3.76, 5.62, 40.15], [2.0, 6.87, 38.94], [0.25, 5.62, 37.73], [2.0, 6.87, 36.53], [0.25, 5.62, 35.32], [2.0, 6.87, 34.11], [0.25, 5.62, 32.91], [5.51, 1.87, 43.76], [3.76, 0.62, 42.56], [5.51, 1.87, 41.35], [0.25, 0.62, 40.15], [5.51, 1.87, 38.94], [3.76, 0.62, 37.73], [5.51, 1.87, 36.53], [3.76, 0.62, 35.32], [5.51, 1.87, 34.11], [3.76, 0.62, 32.91], [2.0, 1.87, 43.76], [0.25, 0.62, 42.56], [2.0, 1.87, 41.35], [3.76, 0.62, 40.15], [2.0, 1.87, 38.94], [0.25, 0.62, 37.73], [2.0, 1.87, 36.53], [0.25, 0.62, 35.32], [2.0, 1.87, 34.11], [0.25, 0.62, 32.91], [5.51, 4.37, 43.76], [3.76, 3.12, 42.56], [5.51, 4.37, 41.35], [0.25, 3.12, 40.15], [5.51, 4.37, 38.94], [3.76, 3.12, 37.73], [5.51, 4.37, 36.53], [3.76, 3.12, 35.32], [5.51, 4.37, 34.11], [3.76, 3.12, 32.91], [2.0, 4.37, 43.76], [0.25, 3.12, 42.56], [2.0, 4.37, 41.35], [3.76, 3.12, 40.15], [2.0, 4.37, 38.94], [0.25, 3.12, 37.73], [2.0, 4.37, 36.53], [0.25, 3.12, 35.32], [2.0, 4.37, 34.11], [0.25, 3.12, 32.91]], "relaxed_positions_A": [[3.19, 2.06, 6.68], [6.69, 1.68, 6.69], [3.08, 4.42, 6.66], [6.58, 6.83, 6.65], [5.38, 4.18, 6.64], [1.88, 7.06, 6.64], [3.0, 0.57, 7.27], [6.5, 3.17, 7.27], [0.81, 4.18, 7.3], [4.32, 7.07, 7.3], [2.75, 0.82, 8.91], [6.26, 2.93, 8.92], [3.13, 4.63, 8.91], [6.64, 6.61, 8.91], [0.79, 4.69, 9.79], [4.3, 6.56, 9.79], [4.02, 2.74, 10.04], [0.52, 1.01, 10.03], [1.76, 2.82, 10.92], [5.26, 0.93, 10.92], [2.02, 6.49, 10.99], [5.53, 4.76, 10.99], [4.12, 3.22, 12.5], [0.61, 0.53, 12.5], [1.83, 6.92, 12.55], [5.33, 4.34, 12.55], [6.6, 3.47, 13.13], [3.09, 0.28, 13.13], [1.92, 2.6, 13.35], [5.43, 1.15, 13.35], [1.59, 5.65, 13.51], [5.09, 5.61, 13.51], [0.29, 1.86, 15.14], [3.79, 1.89, 15.14], [6.96, 4.91, 15.3], [3.46, 6.35, 15.3], [2.29, 4.03, 15.51], [5.79, 7.22, 15.51], [0.05, 0.58, 16.09], [3.55, 3.17, 16.09], [4.77, 4.28, 16.14], [1.26, 6.97, 16.14], [6.86, 0.99, 17.67], [3.36, 2.76, 17.67], [0.12, 4.7, 17.72], [3.62, 6.55, 17.72], [4.86, 4.69, 18.62], [1.36, 6.57, 18.62], [1.06, 2.82, 18.82], [4.57, 0.94, 18.82], [5.81, 2.8, 19.71], [2.3, 0.95, 19.71], [6.07, 6.51, 19.77], [2.57, 4.74, 19.77], [1.16, 3.22, 21.29], [4.66, 0.53, 21.29], [5.88, 6.92, 21.35], [2.37, 4.34, 21.35], [3.64, 3.47, 21.92], [0.13, 0.28, 21.92], [5.97, 2.6, 22.14], [2.47, 1.15, 22.14], [5.64, 5.65, 22.3], [2.13, 5.61, 22.3], [4.34, 1.86, 23.93], [0.83, 1.89, 23.93], [4.0, 4.91, 24.09], [0.5, 6.35, 24.09], [6.34, 4.03, 24.31], [2.83, 7.22, 24.31], [4.1, 0.58, 24.89], [0.59, 3.17, 24.89], [1.8, 4.28, 24.94], [5.31, 6.97, 24.94], [3.9, 0.99, 26.46], [0.39, 2.76, 26.46], [4.17, 4.69, 26.51], [0.66, 6.56, 26.51], [1.9, 4.73, 27.39], [5.41, 6.52, 27.39], [5.11, 2.82, 27.64], [1.61, 0.93, 27.64], [2.78, 2.83, 28.47], [6.28, 0.92, 28.47], [3.21, 6.57, 28.63], [6.72, 4.68, 28.63], [5.07, 3.36, 30.06], [1.57, 0.39, 30.06], [2.89, 6.93, 30.22], [6.39, 4.32, 30.22], [0.45, 3.26, 30.88], [3.96, 0.49, 30.88], [2.84, 2.95, 30.83], [6.34, 0.79, 30.83], [2.84, 5.52, 31.03], [6.35, 5.72, 31.03], [5.52, 6.87, 43.82], [3.76, 5.62, 42.61], [5.52, 6.87, 41.4], [0.26, 5.62, 40.2], [5.52, 6.87, 38.99], [3.76, 5.62, 37.76], [5.5, 6.87, 36.55], [3.77, 5.62, 35.3], [5.49, 6.88, 34.08], [3.68, 5.57, 32.84], [2.01, 6.87, 43.82], [0.26, 5.62, 42.61], [2.01, 6.87, 41.4], [3.76, 5.62, 40.2], [2.01, 6.87, 38.99], [0.26, 5.62, 37.76], [2.03, 6.87, 36.56], [0.25, 5.63, 35.3], [2.03, 6.85, 34.12], [0.18, 5.68, 32.84], [5.52, 1.87, 43.82], [3.76, 0.62, 42.61], [5.52, 1.87, 41.4], [0.26, 0.62, 40.2], [5.52, 1.87, 38.99], [3.76, 0.62, 37.77], [5.52, 1.87, 36.57], [3.77, 0.62, 35.3], [5.54, 1.85, 34.12], [3.73, 0.61, 32.9], [2.01, 1.87, 43.82], [0.26, 0.62, 42.61], [2.01, 1.87, 41.4], [3.76, 0.62, 40.2], [2.01, 1.87, 38.99], [0.26, 0.62, 37.78], [2.01, 1.87, 36.57], [0.27, 0.61, 35.42], [2.03, 1.9, 34.13], [0.33, 0.63, 33.15], [5.52, 4.37, 43.82], [3.76, 3.12, 42.61], [5.52, 4.37, 41.4], [0.26, 3.12, 40.2], [5.52, 4.37, 38.99], [3.77, 3.13, 37.78], [5.54, 4.38, 36.56], [3.78, 3.13, 35.43], [5.53, 4.4, 34.11], [3.83, 3.11, 33.15], [2.01, 4.37, 43.82], [0.26, 3.12, 42.61], [2.01, 4.37, 41.4], [3.76, 3.12, 40.2], [2.01, 4.37, 38.99], [0.26, 3.13, 37.77], [2.0, 4.37, 36.55], [0.26, 3.12, 35.3], [1.98, 4.37, 34.09], [0.24, 3.14, 32.9]], "largest_force_eV_per_A": 0.023}, "run_times": ["structure search with the learned potential PET-MAD and D3 (156 atoms): 422 s on 16 vCPUs (AMD EPYC).", "r²SCAN+rVV10 potentials and edges of a bulk crystal in our DFT code (32 atoms): 19 s on 16 vCPUs (Intel Xeon).", "HSE06 band edges of a bulk crystal in our DFT code (32 atoms): 12 s on 60 vCPUs (AMD EPYC).", "r²SCAN+rVV10 relaxation of a slab in our DFT code, 3 runs (60 to 156 atoms): 65 to 2,106 s each on 16 vCPUs (AMD EPYC, Intel Xeon).", "r²SCAN+rVV10 single point of a slab in our DFT code (156 atoms): 2,640 s on 60 vCPUs (Intel Xeon).", "r²SCAN+rVV10 single point of a slab in our DFT code, 2 runs (60 to 96 atoms): 206 to 371 s each on 16 vCPUs (Intel Xeon)."]}